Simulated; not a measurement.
{"formula": "Rb2PbP4O12", "space_group": "I-4", "property": "Bader charges", "method": {"name": "r²SCAN, with Bader's analysis of the density", "program": "our DFT code", "known_error": "In our tests on over 100 crystals, our DFT code's and VASP's mean charges of an element differed by 0.01 e in the median, and by about 0.3 e at most, in perchlorates, where our DFT code's match a calculation with all the electrons."}, "notes": ["Sites are numbered by element in the order of the structure's list, and are given only where an element's atoms differ by 0.05 e or more.", "A Bader charge is not an oxidation state: in a salt it's usually smaller, and in an alloy it also counts how the atoms share the space.", "Our own script averages the atoms' charges, and gives any maximum of the density on a bond between two like atoms of a non-metal or metalloid to those atoms.", "The values leave out spin–orbit coupling.", "The remaining notes are on the crystal's structure and ground state.", "The gap in r²SCAN is typically 20 to 30% too narrow, by our tests.", "With spin–orbit coupling a gap in r²SCAN is usually too narrow, so it needn't be nearer the real one than the gap without."], "values": {"mean_charges_e": {"Rb": 0.9, "Pb": 1.6, "P": 3.85, "O": -1.57}, "charges_of_unlike_sites_e": {"O1": -1.61, "O2": -1.54, "O3": -1.55}, "mean_basin_volumes_Å3": {"Rb": 25.0, "Pb": 20.7, "P": 3.0, "O": 16.7}}, "structure": {"cell": {"a": 7.595, "c": 10.4}, "sites": [["Rb", "4e", 0, 0, 0.1732], ["Pb", "2c", 0, 0.5, 0.25], ["P", "8g", 0.1574, 0.2147, 0.5314], ["O", "8g", 0.0502, 0.8079, 0.5637], ["O", "8g", 0.1224, 0.6891, 0.0438], ["O", "8g", 0.1879, 0.7522, 0.3428]], "relaxed_in": "r²SCAN", "starting_structure": "a guess, made by putting other elements into another crystal's structure, and relaxing or resizing it with learned potentials"}, "ground_state": {"method": "r²SCAN", "program": "our DFT code", "energy_above_hull_meV_per_atom": 0, "magnetic_order": "none"}, "notes_on_the_results": {"notes": ["The basins leave out 6% of the cell, where the density is under 0.001 electrons per bohr³."]}, "run_times": {"this_property": ["Our DFT code, r²SCAN single point with Bader charges (19 atoms, 5×5×5 k-mesh): 50 s on 4 vCPUs (Intel Xeon)."]}}